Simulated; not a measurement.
{"series": "Selective deposition: SiH(NMe₂)₃ [tris(dimethylamino)silane] on a layer of each inhibitor on bare W(110)", "what_changes": "the inhibitor", "about": "These values are gathered from the members' own records, and the series may have further members that aren't given here. A pair of members is compared in the methods that have both. The methods disagree on it if two put it in opposite orders, each by more than any stated margin, and it's otherwise too close to tell if one is within that margin. Signs are counted likewise. A percentage is null where the mean size is within the margin. Agreement between methods doesn't show that they're right.", "quantities": [{"quantity": "the whole precursor's adsorption energy on the full layer, in eV", "methods_and_checks": ["Plane-wave PAW DFT on slabs in the DFT code. Learned potentials proposed the structures, r²SCAN+rVV10 converged them, and any other method is a single point on those. Energies have no zero-point terms. Each member has the fastest of its searched reactions, by transition-state theory at 250 °C and 10 Pa, so the sort can change along the series. A product can fall back until its by-product leaves, or until a further step uses it up, which is assumed to take a second. An H atom that splits off an arriving molecule on a metal is assumed not to return. The layer is one packing in a small periodic cell, on an ideal slab, and a missing molecule repeats in every cell. A real layer has a range of gaps, and boundaries and dirt, and can spread aside to make room. A co-reactant can also change it, as by hydrolysing a silane's remaining ligands. So these numbers don't say whether a real film grows. No barrier in a layer has been checked against a measurement. Forty cases on layers were searched again, from another seed and with twice the effort. In r²SCAN+rVV10, 76 bound states moved by 0.06 eV on average (5% of the binding), and three were lower by 0.2 to 0.9 eV. 126 reactions' tops moved by 0.15 eV (13% of their mean distance from the gas's level): 12 were lower by 0.2 to 1.3 eV, and 14 higher by 0.2 to 1.0. So the fastest rate at 250 °C moved over a hundredfold on 17 of 75 faces. Both searches share their potentials and their rules for sites, and can miss the same path. These are calculated steps on ideal slabs, and no forecast of whether or where a film grows, even where the methods agree. A rule that we built on such steps called 22 of 50 published cases of selective deposition rightly (44%), where always saying “no selectivity” gets 25."], "members": [{"member": "SiMe₃(NMe₂) [(dimethylamino)trimethylsilane]", "r²SCAN+rVV10": -0.62, "rev-vdW-DF2": -0.58, "optB88-vdW": -0.86}, {"member": "aniline", "r²SCAN+rVV10": -0.84, "rev-vdW-DF2": -0.73, "optB88-vdW": -0.99}]}, {"quantity": "the energy of the fastest reaction's top on the full layer, from the reactants, in eV"}, {"quantity": "the whole precursor's adsorption energy on the layer with one molecule missing, in eV", "methods_and_checks": ["Plane-wave PAW DFT on slabs in the DFT code. Learned potentials proposed the structures, r²SCAN+rVV10 converged them, and any other method is a single point on those. Energies have no zero-point terms. Each member has the fastest of its searched reactions, by transition-state theory at 250 °C and 10 Pa, so the sort can change along the series. A product can fall back until its by-product leaves, or until a further step uses it up, which is assumed to take a second. An H atom that splits off an arriving molecule on a metal is assumed not to return. The layer is one packing in a small periodic cell, on an ideal slab, and a missing molecule repeats in every cell. A real layer has a range of gaps, and boundaries and dirt, and can spread aside to make room. A co-reactant can also change it, as by hydrolysing a silane's remaining ligands. So these numbers don't say whether a real film grows. No barrier in a layer has been checked against a measurement. Forty cases on layers were searched again, from another seed and with twice the effort. In r²SCAN+rVV10, 76 bound states moved by 0.06 eV on average (5% of the binding), and three were lower by 0.2 to 0.9 eV. 126 reactions' tops moved by 0.15 eV (13% of their mean distance from the gas's level): 12 were lower by 0.2 to 1.3 eV, and 14 higher by 0.2 to 1.0. So the fastest rate at 250 °C moved over a hundredfold on 17 of 75 faces. Both searches share their potentials and their rules for sites, and can miss the same path. These are calculated steps on ideal slabs, and no forecast of whether or where a film grows, even where the methods agree. A rule that we built on such steps called 22 of 50 published cases of selective deposition rightly (44%), where always saying “no selectivity” gets 25."], "members": [{"member": "SiMe₃(NMe₂) [(dimethylamino)trimethylsilane]", "r²SCAN+rVV10": -1.41, "rev-vdW-DF2": -1.18, "optB88-vdW": -1.41}, {"member": "aniline", "r²SCAN+rVV10": -1.11, "rev-vdW-DF2": -0.93, "optB88-vdW": -1.18}]}, {"quantity": "the energy of the fastest reaction's top on the layer with one molecule missing, from the reactants, in eV"}]}